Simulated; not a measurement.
{"formula": "Fr2RbNbTe4", "space_group": "I-42m", "property": "effective masses", "method": {"name": "r²SCAN+rVV10 without spin–orbit coupling or phonons, as the bare bands' conductivity masses, averaged over each edge's carriers at 300 K", "program": "The DFT code and BoltzTraP2 26.3.1", "known_error": "In our tests against HSE06 with spin–orbit coupling, r²SCAN's mean masses were 8% off for the electrons of 12 semiconductors and 13% off for the holes of nine, which were mostly too light."}, "notes": ["A carrier's mass is the harmonic mean over directions.", "The distance to the next band is the least at one k-point, among the states within 0.1 eV of the edge.", "Spin–orbit coupling on its heavy atoms can change the masses markedly.", "Spin–orbit coupling splits a degenerate valence top, and can make the holes' density-of-states mass lighter.", "Coordinates of k are in the reciprocal axes of the conventional cell.", "The remaining notes are on the crystal's structure and ground state.", "Nearly all the compounds of Fr from which the hull is built are copies of like elements' compounds, so a missing competing phase is likelier than usual.", "The gap in r²SCAN+rVV10 is typically 20 to 30% too narrow, by our tests.", "With spin–orbit coupling a gap in r²SCAN+rVV10 is usually too narrow, so it needn't be nearer the real one than the gap without."], "structure": {"cell": {"a": 9.26, "c": 8.705}, "sites": [["Fr", "4c", 0, 0.5, 0], ["Rb", "2a", 0, 0, 0], ["Nb", "2b", 0, 0, 0.5], ["Te", "8i", 0.1638, 0.1638, 0.3253]], "relaxed_in": "r²SCAN+rVV10", "starting_structure": "a guess, made by putting other elements into another crystal's structure, with its cell estimated from like compounds, by learned potentials and a fit to DFT's volumes"}, "values": {"electron_mass_mₑ": 0.93, "electron_masses_by_direction_mₑ": {"in the ab plane": 0.9, "along c": 0.99}, "electron_density_of_states_mass_mₑ": 1.1, "effective_density_of_conduction_states_at_300_K_per_cm3": 2.9e+19, "conduction_bottom_at": "zone-boundary point k = (1, 0, 0)", "distance_to_the_next_conduction_band_eV": 0.01, "hole_mass_mₑ": 1.2, "hole_masses_by_direction_mₑ": {"in the ab plane": 1.1, "along c": 1.5}, "hole_density_of_states_mass_mₑ": 2.0, "effective_density_of_valence_states_at_300_K_per_cm3": 7e+19, "valence_top_at": "zone-boundary point k = (1, 0, 0)", "distance_to_the_next_valence_band_eV": 0.0}, "ground_state": {"method": "r²SCAN+rVV10", "program": "dft", "energy_above_hull_meV_per_atom": 13, "magnetic_order": "none"}, "notes_on_the_results": {"notes": ["Two bands meet at the valence top, to within 5 meV."]}, "run_times": {"this_property": ["r²SCAN+rVV10 single point with band energies, 2 runs (8 atoms, 3×3×3 k-mesh): 40 s (bands at 12 k-points) and 49 s (bands at 27 k-points) on 4 vCPUs (Intel Xeon).", "r²SCAN+rVV10 single point with band energies, 4 runs (8 atoms, 3×3×3 k-mesh): from 21 s (bands at 84 k-points) to 66 s (bands at 320 k-points) on 16 vCPUs (Intel Xeon), summing to 3.0 min.", "BoltzTraP2, band interpolation and Boltzmann transport (8 atoms, 5 bands, 213 irreducible k-points): 8 s on 4 vCPUs (AMD EPYC).", "Together these used 54 vCPU-minutes."]}}